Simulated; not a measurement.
{"formula": "Fr3(HSeO4)(SeO4)", "space_group": "Cm", "property": "band gap", "method": {"name": "HSE06, without phonons or spin–orbit coupling, but for the values that name the coupling", "program": "dft", "known_error": "In our tests on crystals other than halides to which it gave 4 to 6 eV, HSE06 missed 14 measured band gaps by 0.4 eV on average, nearly always too narrow, and 28 edges of absorption by as much, either way."}, "notes": ["HSE06's band edges were sought on its k-mesh, at points where the ground state's bands lie at or near their edges, and where its own levels pointed to a narrower gap. So a place that symmetry doesn't fix is usually taken from those bands, and is only rough.", "The change that spin–orbit coupling makes to the gap is from HSE06 made self-consistent with it.", "Coordinates of k are in the reciprocal axes of the conventional cell.", "The remaining notes are on the crystal's structure and ground state.", "Nearly all the compounds of Fr from which the hull is built are copies of like elements' compounds, so a missing competing phase is likelier than usual."], "structure": {"cell": {"a": 11.146, "b": 6.535, "c": 8.562, "beta": 111.97}, "sites": [["Fr", "2a", 0, 0, 0], ["Fr", "2a", 0.1974, 0, 0.6006], ["Fr", "2a", 0.3958, 0, 0.2205], ["H", "2a", 0.6746, 0, 0.611], ["Se", "2a", 0.6278, 0, 0.8487], ["Se", "2a", 0.7688, 0, 0.3757], ["O", "2a", 0.4893, 0, 0.8709], ["O", "2a", 0.5875, 0, 0.6311], ["O", "2a", 0.7993, 0, 0.5833], ["O", "2a", 0.9059, 0, 0.3461], ["O", "4b", 0.1836, 0.293, 0.296], ["O", "4b", 0.2121, 0.2918, 0.9162]], "relaxed_in": "r²SCAN", "starting_structure": "a guess, made by putting other elements into another crystal's structure, with its cell estimated from like compounds, by learned potentials and a fit to DFT's volumes"}, "values": {"band_gap_eV": 5.46, "gap_type": "indirect", "valence_top_at": "near k = (0, 0.51, 0)", "conduction_bottom_at": "Γ", "least_direct_gap_eV": 5.5, "least_direct_gap_at": "Γ", "band_gap_with_spin_orbit_eV": 5.43, "least_direct_gap_with_spin_orbit_eV": 5.5}, "ground_state": {"method": "r²SCAN", "program": "dft", "energy_above_hull_meV_per_atom": 0, "band_gap_eV": 4.28, "band_gap_with_spin_orbit_eV": 4.26, "magnetic_order": "none"}, "run_times": {"this_property": ["HSE06 single point with band energies, 2 runs (14 atoms): 20 s (15 k-points, bands at 1 k-point) and 36 s (18 k-points, bands at 5 k-points) on 16 vCPUs (Intel Xeon).", "HSE06+SOC single point with band energies (14 atoms, 15 k-points, bands at 1 k-point): 6.6 min on 32 vCPUs (Intel Xeon).", "Together these used 3.8 vCPU-hours."]}}